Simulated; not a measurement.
{"material": "R-3m MgAl₂Se₄(0001) on R-3c LaAlO₃(0001)", "family": "junctions of semiconductors and insulators", "design": {"substrate": "LaAlO3", "film": "MgAl2Se4", "fit": 1}, "method": "One abrupt interface between two stoichiometric slabs in vacuum, at 0 K, with the film strained to the substrate. Indices are on the axes of each space group's standard setting. Each crystal was relaxed beforehand in r²SCAN+rVV10 in VASP. The learned potential PET-MAD ranked its faces and endings, and with D3 chose the arrangement, and but for magnetic metals and some other magnets set the film's thinning and inner displacements and each slab's far face, which DFT holds as they are. r²SCAN+rVV10 in our DFT code (PAW, 480 eV, dipole correction) relaxed up to 6 Å on each side of the interface, and the same atoms of each slab alone, for up to three pairs of endings. The values are those of the pair with the highest work of separation less the cost of its two cuts, which is the potential's less what the bare slabs gain in DFT. Band edges are those of the unstrained bulk crystals in HSE06, plus any spin–orbit shift from r²SCAN in VASP, lined up by the atoms' potentials in each slab's middle, and followed to the interface along any field there.", "check_against_measurements": {"summary": "The valence offsets were compared with published measurements on 103 pairs, whatever face was measured, and the conduction offsets on 40, many of them derived from measured gaps. They were 0.91 and 0.93 eV off (root mean square). Half of the valence offsets were within 0.38 eV, but 19 missed by over 1 eV, and the worst by 3.9 eV. Sorted afterwards, those with a face that is said to be made neutral by a partly filled plane, or with a warning of a field, did no better than predicting no change, and those with a gap of over 6 eV were about 1.2 eV off. The work and the dipole are unchecked. About a fifth of the library was added after this comparison: most of its magnets, ordered alloys and semimetals, every crystal of over 24 atoms, and those with Pr, Nd or a noble gas.", "properties": {"valence offset": {"bar": "missed, with a mean error in a change of 0.92 eV, against a bar of 0.35 and 1.76 for predicting no change", "least_change_taken_as_resolved": "0.95 eV"}, "conduction offset": {"bar": "missed, with a mean error in a change of 0.70 eV, against a bar of 0.35 and 1.42 for predicting no change", "least_change_taken_as_resolved": "0.95 eV"}}}, "known_limit": "Our DFT code often warns that a k-mesh, which is shifted off Γ, lacks the crystal's symmetry. For 107 bulk crystals with that warning, the HSE06 gaps were within 0.1 eV of VASP's. Its effect on the slabs is untested.", "warnings": ["Nothing tests how far the two crystals would react in time, or whether this interface could be grown. Other faces, endings or oxygen contents can give very different values."], "caution": "Some of these results are doubtful; see the notes after them.", "substrate": {"formula": "LaAlO3", "space_group": "R-3c", "lattice_lengths_A": [5.35, 5.35, 13.066], "face": "(0001)", "cells_in_the_ending": 2, "outer_planes_before_relaxing": "LaO₃, Al₂ at 1.1 Å, La₂O₆ at 2.2 Å", "on_the_relaxed_bare_face": "each element's outermost atom lies at a depth of 0.0 Å for O, 0.2 Å for La and 1.4 Å for Al", "hse06_gap_eV": 5.24, "r2scan_rvv10_gap_without_spin_orbit_coupling_eV": 4.34, "spin_orbit_coupling_included": true, "bare_ionisation_energy_eV": 7.07, "bare_electron_affinity_eV": 1.82}, "film": {"formula": "MgAl2Se4", "space_group": "R-3m", "lattice_lengths_A": [3.874, 3.874, 38.571], "face": "(0001)", "cells_in_the_ending": 1, "outer_planes_before_relaxing": "Se, Al at 1.1 Å", "on_the_relaxed_bare_face": "each element's outermost atom lies at a depth of 0.0 Å for Se, 1.0 Å for Al and 4.7 Å for Mg", "note": "The lattice lengths are the unstrained crystal's, and the bare levels the strained film's.", "hse06_gap_eV": 1.96, "r2scan_rvv10_gap_without_spin_orbit_coupling_eV": 1.75, "spin_orbit_coupling_included": true, "bare_ionisation_energy_eV": 5.55, "bare_electron_affinity_eV": 3.59}, "fit": "7 cells of MgAl₂Se₄(0001) on 4 of LaAlO₃(0001), with [41-50] along [11-20], in 99.1 Å² and 278 atoms; the film is strained by +4.4% and +4.4% in the plane and −2.3% along its normal", "values": {"valence_offset_eV": 1.52, "conduction_offset_eV": -1.77, "work_of_separation_J_per_m2": 0.28, "shortest_distance_across_A": 3.17, "interface_dipole_eV": 0.0, "alignment": "straddling (type I), with the lower conduction edge in MgAl₂Se₄ and the higher valence edge in MgAl₂Se₄"}, "standard_errors": {}, "definitions": {"valence_offset_eV": "The film's valence edge less the substrate's.", "conduction_offset_eV": "The film's conduction edge less the substrate's.", "work_of_separation_J_per_m2": "The energy to part the interface into two relaxed slabs, with the film still strained.", "shortest_distance_across_A": "The shortest distance between an atom of the substrate and one of the film.", "interface_dipole_eV": "How far joining raises the film's levels against the substrate's, from where a common vacuum level puts them."}, "search": ["the learned potential PET-MAD, with D3's dispersion, relaxed 32 placings, and has a work of separation of 0.33 J/m² for this one", "LaAlO₃(0001) is made neutral by a partly filled outer plane, and ends, before relaxing and in 2 cells of its face, in LaO₃, Al₂ at 1.1 Å, La₂O₆ at 2.2 Å", "MgAl₂Se₄ ends, before relaxing and in one cell of its face, in Se, Al at 1.1 Å"], "other_endings": [], "bonding": "shortest distance across 3.17 Å (Se–La, the film's atom first); contacts within 1.17 times their covalent radii and 0.7 Å of both atoms' shortest: Se–La 2.0 per nm² at 3.17–3.27 Å", "structure": {"cell_A": [[-10.699, 0.0, 0.0], [5.35, -9.266, 0.0], [0.0, 0.0, 60.48]], "symbols": "La O O O Al Al La O O O La O O O Al Al La O O O La O O O Al Al La O O O La O O O Al Al La O O O La O O O Al Al La O O O La O O O Al Al La O O O La O O O Al Al La O O O La O O O Al Al La O O O La O O O Al Al O O La O La O O O Al Al La O O O La O O O Al Al La O O O La O O O Al Al La O O O La O O O Al Al La O O O La O O O Al Al La O O O La O O O Al Al La O O O La O O O Al Al La O O O La O O O Al Al La O O O La O O O Al Al O O La O Se Al Se Mg Se Al Se Se Al Se Mg Se Al Se Se Al Se Mg Se Al Se Se Al Se Mg Se Al Se Se Al Se Mg Se Al Se Se Al Se Mg Se Al Se Se Al Se Mg Se Al Se Se Al Se Mg Se Al Se Se Al Se Mg Se Al Se Se Al Se Mg Se Al Se Se Al Se Mg Se Al Se Se Al Se Mg Se Al Se Se Al Se Mg Se Al Se Se Al Se Mg Se Al Se", "substrate_atoms": 180, "positions_from_the_learned_potential_A": [[-5.33, -2.93, 8.18], [-6.63, -4.9, 8.48], [-3.92, -5.58, 8.34], [-3.28, -2.03, 7.92], [-0.04, -6.23, 9.46], [-5.38, -5.93, 9.36], [-7.98, -4.64, 10.34], [-1.47, -6.82, 10.38], [-4.11, -7.17, 10.32], [-5.1, -4.64, 10.59], [-2.71, -4.64, 10.42], [-9.33, -2.22, 10.34], [-1.44, -2.46, 10.31], [0.15, -4.67, 10.26], [-2.7, -7.7, 11.5], [0.02, -3.1, 11.31], [-2.63, -1.51, 12.6], [-6.63, -3.95, 12.58], [-3.93, -3.63, 12.61], [-2.88, -6.12, 12.51], [-5.4, -6.22, 12.55], [-1.27, -3.99, 12.5], [1.37, -3.77, 12.54], [-0.12, -1.54, 12.5], [-8.02, -4.63, 13.62], [-2.69, -4.62, 13.63], [-2.67, -7.72, 14.72], [1.26, -5.27, 14.72], [-1.41, -5.54, 14.72], [-2.52, -3.09, 14.72], [-0.0, -3.09, 14.72], [-4.09, -5.27, 14.72], [-6.76, -5.54, 14.72], [-5.2, -7.72, 14.72], [-0.0, -6.18, 15.8], [-5.35, -6.18, 15.8], [-0.0, -0.0, 16.89], [-3.94, -2.45, 16.89], [-1.26, -2.19, 16.89], [-0.15, -4.63, 16.89], [-2.67, -4.63, 16.89], [1.41, -2.45, 16.89], [-3.94, -6.82, 16.89], [-5.5, -4.63, 16.89], [-2.67, -7.72, 17.98], [-0.0, -3.09, 17.98], [-0.0, -6.18, 19.07], [-4.09, -8.36, 19.07], [1.26, -3.99, 19.07], [0.15, -1.54, 19.07], [-5.35, -6.18, 19.07], [-1.41, -3.73, 19.07], [-4.09, -3.99, 19.07], [-2.52, -6.18, 19.07], [2.67, -4.63, 20.16], [-2.67, -4.63, 20.16], [-2.67, -7.72, 21.25], [-1.26, -0.9, 21.25], [-6.61, -5.27, 21.25], [-5.5, -7.72, 21.25], [-0.0, -3.09, 21.25], [-3.94, -5.54, 21.25], [-1.26, -5.27, 21.25], [-2.83, -3.09, 21.25], [0.01, -6.2, 22.34], [-5.35, -6.18, 22.35], [-7.98, -4.59, 23.42], [-1.42, -6.82, 23.45], [-4.05, -7.05, 23.43], [-5.22, -4.63, 23.47], [-2.71, -4.66, 23.38], [1.28, -2.24, 23.38], [-1.42, -2.56, 23.35], [0.2, -4.7, 23.47], [-5.37, -3.07, 24.66], [0.03, -3.11, 24.47], [-2.62, -1.54, 25.55], [-6.72, -3.97, 25.6], [-3.91, -3.72, 25.67], [-2.82, -6.14, 25.7], [-5.38, -6.17, 25.63], [-1.21, -3.99, 25.59], [1.44, -3.65, 25.64], [-0.24, -1.51, 25.34], [2.71, -4.88, 26.59], [-2.63, -4.59, 26.51], [1.25, -5.28, 27.6], [-2.06, -4.23, 28.07], [-0.0, -3.29, 27.89], [-6.74, -5.88, 27.47], [-2.65, -7.56, 8.18], [-9.3, -0.27, 8.48], [-6.59, -0.94, 8.34], [-0.6, -6.67, 7.92], [-2.71, -1.59, 9.46], [-8.06, -1.29, 9.36], [-10.66, -0.0, 10.34], [-4.15, -2.18, 10.38], [-6.78, -2.53, 10.32], [-7.77, -0.01, 10.59], [-5.39, -0.01, 10.42], [-6.66, -6.85, 10.34], [1.24, -7.09, 10.31], [-2.52, -0.04, 10.26], [-5.38, -3.07, 11.5], [2.7, -7.73, 11.31], [0.04, -6.15, 12.6], [-3.96, -8.58, 12.58], [-1.26, -8.26, 12.61], [-5.56, -1.49, 12.51], [-8.07, -1.58, 12.55], [1.41, -8.62, 12.5], [4.05, -8.4, 12.54], [2.55, -6.18, 12.5], [-5.35, -9.26, 13.62], [-0.01, -9.25, 13.63], [-5.35, -3.09, 14.72], [-1.41, -0.64, 14.72], [-4.09, -0.9, 14.72], [0.15, -7.72, 14.72], [2.67, -7.72, 14.72], [-6.76, -0.64, 14.72], [-9.44, -0.9, 14.72], [-7.87, -3.09, 14.72], [-2.67, -1.54, 15.8], [-8.02, -1.54, 15.8], [2.67, -4.63, 16.89], [-1.26, -7.08, 16.89], [1.41, -6.82, 16.89], [-2.83, -0.0, 16.89], [-5.35, -0.0, 16.89], [4.09, -7.08, 16.89], [-6.61, -2.19, 16.89], [-8.17, -0.0, 16.89], [-5.35, -3.09, 17.98], [2.67, -7.72, 17.98], [-2.67, -1.54, 19.07], [-6.76, -3.73, 19.07], [3.94, -8.62, 19.07], [2.83, -6.18, 19.07], [-8.02, -1.54, 19.07], [1.26, -8.36, 19.07], [-1.41, -8.62, 19.07], [-5.2, -1.54, 19.07], [-0.0, -0.0, 20.16], [-5.35, -0.0, 20.16], [-5.35, -3.09, 21.25], [1.41, -5.54, 21.25], [-9.29, -0.64, 21.25], [-8.17, -3.09, 21.25], [2.67, -7.72, 21.25], [-6.61, -0.9, 21.25], [-3.94, -0.64, 21.25], [-0.15, -7.72, 21.25], [-2.66, -1.56, 22.34], [-8.03, -1.55, 22.35], [-5.3, -9.23, 23.41], [-4.09, -2.18, 23.48], [-6.72, -2.41, 23.43], [-7.91, -0.0, 23.46], [-5.39, -0.02, 23.37], [3.95, -6.85, 23.38], [1.26, -7.19, 23.34], [-2.45, -0.06, 23.44], [-2.71, -7.71, 24.65], [2.7, -7.75, 24.45], [0.03, -6.17, 25.56], [-4.04, -8.59, 25.64], [-1.25, -8.36, 25.61], [-5.52, -1.52, 25.75], [-8.08, -1.54, 25.65], [1.46, -8.67, 25.53], [4.12, -8.27, 25.63], [2.41, -6.18, 25.37], [0.01, -0.26, 26.6], [0.02, -9.2, 26.49], [-1.5, -0.63, 27.56], [0.51, -8.58, 27.99], [2.64, -7.81, 27.78], [-9.46, -1.3, 27.5], [0.38, -4.07, 52.56], [1.91, -5.83, 51.57], [1.92, -5.83, 49.28], [0.39, -4.07, 47.9], [-8.02, -3.63, 46.52], [-0.38, -6.28, 44.23], [0.39, -4.07, 43.25], [-8.02, -3.63, 39.99], [0.39, -4.07, 39.01], [0.39, -4.07, 36.71], [-0.38, -6.28, 35.34], [1.91, -5.82, 33.96], [1.85, -5.78, 31.67], [-0.38, -6.28, 30.64], [-0.38, -0.1, 52.56], [-9.55, -1.86, 51.57], [-9.55, -1.86, 49.28], [-0.38, -0.1, 47.9], [-3.43, -8.93, 46.52], [-1.14, -2.31, 44.23], [-0.37, -0.1, 43.25], [-3.43, -8.93, 39.99], [-0.37, -0.1, 39.01], [-0.38, -0.1, 36.71], [-1.14, -2.31, 35.34], [-9.53, -1.86, 33.98], [-9.5, -1.81, 31.69], [-1.11, -2.31, 30.78], [-7.26, -1.42, 52.56], [-5.73, -3.19, 51.57], [-5.73, -3.19, 49.28], [-7.25, -1.43, 47.9], [-4.96, -0.99, 46.52], [-8.02, -3.63, 44.23], [-7.25, -1.43, 43.25], [-4.96, -0.99, 39.99], [-7.25, -1.42, 39.01], [-7.25, -1.42, 36.71], [-8.02, -3.63, 35.34], [-5.73, -3.2, 33.94], [-5.69, -3.21, 31.65], [-8.05, -3.6, 30.65], [-6.5, -5.4, 52.56], [-4.97, -7.16, 51.57], [-4.96, -7.16, 49.28], [-6.49, -5.4, 47.9], [-4.2, -4.96, 46.52], [3.45, -7.6, 44.23], [-6.49, -5.4, 43.25], [-4.19, -4.96, 39.99], [-6.49, -5.4, 39.01], [-6.49, -5.39, 36.71], [3.45, -7.6, 35.34], [-4.96, -7.16, 33.96], [-4.88, -7.13, 31.68], [3.44, -7.6, 30.83], [-2.68, -6.72, 52.56], [-1.15, -8.48, 51.57], [-1.14, -8.48, 49.28], [-2.67, -6.72, 47.9], [-0.37, -6.28, 46.52], [-3.43, -8.93, 44.23], [-2.67, -6.72, 43.25], [-0.37, -6.28, 39.99], [-2.67, -6.72, 39.01], [-2.67, -6.72, 36.71], [-3.43, -8.93, 35.34], [-1.13, -8.49, 33.93], [-1.12, -8.5, 31.63], [-3.42, -8.91, 30.65], [1.15, -8.04, 52.56], [-2.68, -0.54, 51.57], [-2.67, -0.54, 49.28], [1.15, -8.04, 47.9], [3.45, -7.6, 46.52], [-4.96, -0.98, 44.23], [1.16, -8.04, 43.25], [3.45, -7.61, 39.99], [1.16, -8.04, 39.01], [1.15, -8.04, 36.71], [-4.96, -0.98, 35.34], [-2.67, -0.55, 33.97], [-2.73, -0.58, 31.69], [-4.96, -1.03, 30.64], [-3.44, -2.75, 52.56], [-1.91, -4.51, 51.57], [-1.91, -4.51, 49.28], [-3.43, -2.75, 47.9], [-1.14, -2.31, 46.52], [-4.2, -4.96, 44.23], [-3.43, -2.75, 43.25], [-1.14, -2.31, 39.99], [-3.43, -2.75, 39.01], [-3.43, -2.75, 36.71], [-4.2, -4.96, 35.34], [-1.91, -4.52, 33.94], [-1.93, -4.56, 31.64], [-4.2, -4.97, 30.62]], "relaxed_positions_A": [[-5.33, -2.93, 8.18], [-6.63, -4.9, 8.48], [-3.92, -5.58, 8.34], [-3.28, -2.03, 7.92], [-0.04, -6.23, 9.46], [-5.38, -5.93, 9.36], [-7.98, -4.64, 10.34], [-1.47, -6.82, 10.38], [-4.11, -7.17, 10.32], [-5.1, -4.64, 10.59], [-2.71, -4.64, 10.42], [-9.33, -2.22, 10.34], [-1.44, -2.46, 10.31], [0.15, -4.67, 10.26], [-2.7, -7.7, 11.5], [0.02, -3.1, 11.31], [-2.63, -1.51, 12.6], [-6.63, -3.95, 12.58], [-3.93, -3.63, 12.61], [-2.88, -6.12, 12.51], [-5.4, -6.22, 12.55], [-1.27, -3.99, 12.5], [1.37, -3.77, 12.54], [-0.12, -1.54, 12.5], [-8.02, -4.63, 13.62], [-2.69, -4.62, 13.63], [-2.67, -7.72, 14.72], [1.26, -5.27, 14.72], [-1.41, -5.54, 14.72], [-2.52, -3.09, 14.72], [0.0, -3.09, 14.72], [-4.09, -5.27, 14.72], [-6.76, -5.54, 14.72], [-5.2, -7.72, 14.72], [0.0, -6.18, 15.8], [-5.35, -6.18, 15.8], [0.0, 0.0, 16.89], [-3.94, -2.45, 16.89], [-1.26, -2.19, 16.89], [-0.15, -4.63, 16.89], [-2.67, -4.63, 16.89], [1.41, -2.45, 16.89], [-3.94, -6.82, 16.89], [-5.5, -4.63, 16.89], [-2.67, -7.72, 17.98], [0.0, -3.09, 17.98], [0.0, -6.18, 19.07], [-4.09, -8.36, 19.07], [1.26, -3.99, 19.07], [0.15, -1.54, 19.07], [-5.35, -6.18, 19.07], [-1.41, -3.73, 19.07], [-4.09, -3.99, 19.07], [-2.52, -6.18, 19.07], [2.67, -4.63, 20.16], [-2.67, -4.63, 20.16], [-2.67, -7.72, 21.25], [-1.26, -0.9, 21.25], [-6.61, -5.27, 21.25], [-5.5, -7.72, 21.25], [0.0, -3.09, 21.25], [-3.94, -5.54, 21.25], [-1.26, -5.27, 21.25], [-2.83, -3.09, 21.25], [0.01, -6.2, 22.35], [-5.35, -6.18, 22.35], [-7.98, -4.6, 23.42], [-1.42, -6.82, 23.47], [-4.05, -7.04, 23.44], [-5.22, -4.63, 23.48], [-2.7, -4.66, 23.39], [1.28, -2.24, 23.39], [-1.42, -2.57, 23.36], [0.21, -4.7, 23.48], [-5.37, -3.08, 24.67], [0.03, -3.11, 24.48], [-2.63, -1.54, 25.56], [-6.72, -3.96, 25.61], [-3.91, -3.73, 25.67], [-2.81, -6.15, 25.72], [-5.37, -6.17, 25.64], [-1.21, -3.99, 25.61], [1.44, -3.64, 25.66], [-0.25, -1.52, 25.36], [2.7, -4.87, 26.6], [-2.63, -4.59, 26.53], [1.25, -5.27, 27.62], [-2.07, -4.19, 28.09], [0.01, -3.26, 27.87], [-6.74, -5.87, 27.49], [-2.65, -7.56, 8.18], [-9.3, -0.27, 8.48], [-6.59, -0.94, 8.34], [-0.6, -6.67, 7.92], [-2.71, -1.59, 9.46], [-8.06, -1.29, 9.36], [-10.66, -0.0, 10.34], [-4.15, -2.18, 10.38], [-6.78, -2.53, 10.32], [-7.77, -0.01, 10.59], [-5.39, -0.01, 10.42], [-6.66, -6.85, 10.34], [1.24, -7.09, 10.31], [-2.52, -0.04, 10.26], [-5.38, -3.07, 11.5], [2.7, -7.73, 11.31], [0.04, -6.15, 12.6], [-3.96, -8.58, 12.58], [-1.26, -8.26, 12.61], [-5.56, -1.49, 12.51], [-8.07, -1.58, 12.55], [1.41, -8.62, 12.5], [4.05, -8.4, 12.54], [2.55, -6.18, 12.5], [-5.35, -9.26, 13.62], [-0.01, -9.25, 13.63], [-5.35, -3.09, 14.72], [-1.41, -0.64, 14.72], [-4.09, -0.9, 14.72], [0.15, -7.72, 14.72], [2.67, -7.72, 14.72], [-6.76, -0.64, 14.72], [-9.44, -0.9, 14.72], [-7.87, -3.09, 14.72], [-2.67, -1.54, 15.8], [-8.02, -1.54, 15.8], [2.67, -4.63, 16.89], [-1.26, -7.08, 16.89], [1.41, -6.82, 16.89], [-2.83, 0.0, 16.89], [-5.35, 0.0, 16.89], [4.09, -7.08, 16.89], [-6.61, -2.19, 16.89], [-8.17, 0.0, 16.89], [-5.35, -3.09, 17.98], [2.67, -7.72, 17.98], [-2.67, -1.54, 19.07], [-6.76, -3.73, 19.07], [3.94, -8.62, 19.07], [2.83, -6.18, 19.07], [-8.02, -1.54, 19.07], [1.26, -8.36, 19.07], [-1.41, -8.62, 19.07], [-5.2, -1.54, 19.07], [0.0, 0.0, 20.16], [-5.35, 0.0, 20.16], [-5.35, -3.09, 21.25], [1.41, -5.54, 21.25], [-9.29, -0.64, 21.25], [-8.17, -3.09, 21.25], [2.67, -7.72, 21.25], [-6.61, -0.9, 21.25], [-3.94, -0.64, 21.25], [-0.15, -7.72, 21.25], [-2.66, -1.56, 22.35], [-8.02, -1.55, 22.35], [-5.3, -9.23, 23.41], [-4.09, -2.18, 23.49], [-6.72, -2.4, 23.45], [-7.91, -0.0, 23.47], [-5.39, -0.03, 23.38], [3.95, -6.85, 23.39], [1.26, -7.19, 23.36], [-2.45, -0.06, 23.46], [-2.7, -7.71, 24.65], [2.7, -7.74, 24.46], [0.02, -6.18, 25.59], [-4.04, -8.6, 25.64], [-1.24, -8.37, 25.62], [-5.51, -1.52, 25.77], [-8.07, -1.54, 25.65], [1.47, -8.67, 25.56], [4.12, -8.26, 25.65], [2.41, -6.17, 25.39], [0.01, -0.25, 26.6], [0.03, -9.19, 26.5], [-1.49, -0.63, 27.58], [0.5, -8.53, 28.0], [2.65, -7.81, 27.78], [-9.46, -1.27, 27.5], [0.37, -4.08, 52.57], [1.9, -5.85, 51.58], [1.91, -5.85, 49.29], [0.38, -4.08, 47.91], [-8.03, -3.64, 46.53], [-0.38, -6.29, 44.24], [0.38, -4.08, 43.26], [-8.02, -3.65, 40.0], [0.38, -4.08, 39.02], [0.38, -4.08, 36.72], [-0.38, -6.29, 35.35], [1.9, -5.83, 33.97], [1.83, -5.79, 31.68], [-0.38, -6.28, 30.63], [-0.39, -0.11, 52.57], [-9.56, -1.87, 51.58], [-9.56, -1.88, 49.29], [-0.38, -0.11, 47.91], [-3.44, -8.94, 46.53], [-1.15, -2.32, 44.24], [-0.38, -0.11, 43.26], [-3.44, -8.94, 40.0], [-0.38, -0.11, 39.02], [-0.39, -0.11, 36.72], [-1.15, -2.32, 35.35], [-9.54, -1.86, 33.99], [-9.52, -1.81, 31.71], [-1.12, -2.3, 30.79], [-7.27, -1.44, 52.57], [-5.74, -3.2, 51.58], [-5.74, -3.2, 49.29], [-7.26, -1.44, 47.91], [-4.97, -1.0, 46.53], [-8.03, -3.64, 44.24], [-7.26, -1.44, 43.26], [-4.97, -1.0, 40.0], [-7.26, -1.44, 39.02], [-7.26, -1.43, 36.72], [-8.03, -3.64, 35.35], [-5.74, -3.21, 33.96], [-5.71, -3.21, 31.66], [-8.06, -3.61, 30.67], [-6.51, -5.41, 52.57], [-4.98, -7.17, 51.58], [-4.97, -7.17, 49.29], [-6.5, -5.41, 47.91], [-4.2, -4.97, 46.53], [3.44, -7.61, 44.24], [-6.5, -5.41, 43.26], [-4.2, -4.97, 40.0], [-6.5, -5.41, 39.02], [-6.5, -5.41, 36.72], [3.44, -7.61, 35.35], [-4.97, -7.17, 33.98], [-4.89, -7.14, 31.69], [3.43, -7.61, 30.85], [-2.68, -6.73, 52.57], [-1.16, -8.49, 51.58], [-1.15, -8.49, 49.29], [-2.68, -6.73, 47.91], [-0.38, -6.29, 46.53], [-3.44, -8.94, 44.24], [-2.67, -6.73, 43.26], [-0.38, -6.29, 40.0], [-2.67, -6.73, 39.02], [-2.68, -6.73, 36.72], [-3.44, -8.94, 35.35], [-1.14, -8.5, 33.93], [-1.13, -8.5, 31.63], [-3.43, -8.91, 30.65], [1.14, -8.05, 52.57], [-2.68, -0.55, 51.58], [-2.68, -0.55, 49.29], [1.14, -8.05, 47.91], [3.44, -7.62, 46.53], [-4.97, -1.0, 44.24], [1.15, -8.06, 43.26], [3.44, -7.62, 40.0], [1.15, -8.05, 39.02], [1.14, -8.05, 36.72], [-4.97, -1.0, 35.35], [-2.68, -0.56, 33.99], [-2.73, -0.58, 31.7], [-4.96, -1.04, 30.66], [-3.45, -2.76, 52.57], [-1.92, -4.52, 51.58], [-1.91, -4.52, 49.29], [-3.44, -2.76, 47.91], [-1.15, -2.32, 46.53], [-4.2, -4.97, 44.24], [-3.44, -2.76, 43.26], [-1.15, -2.32, 40.0], [-3.44, -2.76, 39.02], [-3.44, -2.76, 36.72], [-4.21, -4.97, 35.35], [-1.92, -4.53, 33.94], [-1.93, -4.56, 31.63], [-4.22, -4.98, 30.63]], "largest_force_eV_per_A": 0.069}, "notes_on_the_results": {"warnings": ["LaAlO₃'s bare levels, and so the dipole, are those of its partly filled plane, and may be far from a real surface's. So may the line-up, where the crystals hardly bond.", "The joined cell has rearranged, moving an atom of O in LaAlO₃ by 1.2 Å, and another search could end elsewhere."]}, "run_times": ["structure search with the learned potential PET-MAD and D3 (278 atoms): 1,211 s on 16 vCPUs (AMD EPYC).", "r²SCAN+rVV10 potentials and edges of a bulk crystal in our DFT code, 2 runs (7 to 10 atoms): 9 to 10 s each on 16 vCPUs (AMD EPYC, Intel Xeon).", "HSE06 band edges of a bulk crystal in our DFT code, 2 runs (7 to 10 atoms): 6 to 10 s each on 16 vCPUs (AMD EPYC).", "r²SCAN+rVV10 relaxation of a slab in our DFT code, 3 runs (98 to 278 atoms): 34 to 850 s each on 16 vCPUs (AMD EPYC).", "r²SCAN+rVV10 single point of a slab in our DFT code, 3 runs (98 to 278 atoms): 51 to 362 s each on 16 vCPUs (Intel Xeon)."]}